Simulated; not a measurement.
{"formula": "Ba2NiSn3", "space_group": "Fmmm", "property": "plasma frequency and Fermi velocity", "method": {"name": "r²SCAN", "program": "The DFT code and BoltzTraP2 26.3.1", "known_error": "In our tests on 28 metals, its plasma frequencies missed the measured ones by 13% in the median and were mostly too high, most of all in the magnets Fe and FeSn, at 1.7 and 2.6 times the measured."}, "notes": ["The sums over the Fermi surface are at 300 K, without spin–orbit coupling. The plasma frequency is Drude's, unscreened. All electrons are taken to have one mean free path λ, which isn't calculated. Correlations that make electrons heavier are left out."], "caution": "Some of these results are doubtful; see the notes after them.", "structure": {"cell": {"a": 9.296, "b": 10.347, "c": 16.181}, "sites": [["Ba", "8f", 0.25, 0.25, 0.25], ["Ba", "8h", 0, 0.258, 0], ["Ni", "8i", 0, 0, 0.1684], ["Sn", "8i", 0, 0, 0.322], ["Sn", "16n", 0.2289, 0, 0.0892]], "relaxed_in": "r²SCAN", "starting_structure": "a guess, made by putting other elements into a known structure and scaling its cell"}, "values": {"plasma_frequency_eV": 2.54, "rms_fermi_velocity_1e5_m_per_s": 3.6, "resistivity_times_mean_free_path_1e-16_ohm_m2": 30.2, "lowest_plasma_frequency_eV": 1.4, "highest_plasma_frequency_eV": 3.04, "resistivity_times_mean_free_path_along_best_axis_1e-16_ohm_m2": 22.2, "resistivity_times_mean_free_path_along_worst_axis_1e-16_ohm_m2": 69.3}, "ground_state": {"method": "r²SCAN", "program": "dft", "energy_above_hull_meV_per_atom": 65, "magnetic_order": "none"}, "notes_on_the_results": {"notes": ["The plasma frequency is 3.04 eV along c, 2.85 along a and 1.40 along b, with a root mean square of 2.54. On their own k-mesh, these sums have 0.62 states per eV and atom at the Fermi level.", "The resistivity times λ is 22.2 × 10⁻¹⁶ Ω m² along c, 25.1 along a and 69.3 along b, with a harmonic mean of 30.2.", "A check of the slopes at some points suggests that the interpolation makes the plasma frequency about 3% too low."]}, "run_times": {"this_property": ["r²SCAN single point with band energies, 23 runs (12 atoms, 128 k-points): from 12 s (bands at 102 k-points) to 2.5 min (bands at 1,570 k-points) on 16 vCPUs, summing to 25 min.", "BoltzTraP2, band interpolation and Boltzmann transport, 5 runs (12 atoms, 7 bands): from 3 s (42 irreducible k-points) to 23 s (1,707 irreducible k-points) on 4 vCPUs (AMD EPYC), summing to 38 s.", "BoltzTraP2, band interpolation and Boltzmann transport, 2 runs (12 atoms, 7 bands): 63 s (4,629 irreducible k-points) and 9.6 min (12,557 irreducible k-points) on 32 vCPUs (AMD EPYC).", "Together these used 12 vCPU-hours."]}}